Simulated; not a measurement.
{"series": "The size of Ge on a site of Si in crystals with a gap, at the charge 0", "what_changes": "the host", "about": "These values are gathered from the members' own records, and the series may have further members that aren't given here. A pair of members is compared in the methods that have both. The methods disagree on it if two put it in opposite orders, each by more than any stated margin, and it's otherwise too close to tell if one is within that margin. Signs are counted likewise. A percentage is null where the mean size is within the margin. Agreement between methods doesn't show that they're right.", "quantities": [{"quantity": "the relaxation volume, in Å³", "methods_and_checks": ["Plane-wave PAW DFT, from supercells' stresses, with each method on its own lattice. Against measurements, and as a share of their mean size, HSE06 missed the volumes of 12 dopants in Si, Ge, GaAs and diamond by 20% on average, the pressure shifts of 16 levels in Si, Ge, GaAs and InP by 19%, and the traceless dipoles of 6 defects in Si and diamond by 26%, with every clear sign right. Most of those levels' shifts are largely the band's own. No other host was checked, and so no oxide or nitride."], "members": [{"member": "3C-SiC", "HSE06": 3.0, "DD-r²SCAN": 2.9, "r²SCAN": 3.0}, {"member": "4H-SiC", "HSE06": 3.0, "DD-r²SCAN": 2.9, "r²SCAN": 3.0}, {"member": "orthorhombic Si2N2O", "HSE06": 4.3, "DD-r²SCAN": 4.2, "r²SCAN": 4.3}, {"member": "silicon", "HSE06": 2.4, "DD-r²SCAN": 2.1, "r²SCAN": 2.2}, {"member": "α-quartz", "note": "This volume may depend on the supercell."}, {"member": "β-Si3N4", "HSE06": 4.1, "DD-r²SCAN": 4.0, "r²SCAN": 4.1}]}]}